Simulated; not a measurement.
{"film": "amorphous In–Ga–Zn oxide (In:Ga:Zn = 4:1:1)", "defect": "one Cl in place of an O", "series": "Cl atoms in place of O in amorphous In–Ga–Zn oxide (In:Ga:Zn = 4:1:1), from site to site", "method": "Plane-wave PAW DFT in our DFT code, at the one k-point (¼, ¼, ¼) and at the film's own fixed lattice. r²SCAN found the structures, with the middle of a smooth cutoff at 330 eV in the searches and then at 540 eV. HSE06, DD-PBE0 and HISS are single points at those structures, at 510 eV. DD-PBE0 has 1/ε∞ = 0.257 of exact exchange, by the film's calculated ε∞, and HISS is a double range-separated hybrid. An even number of electrons was relaxed without spin, and then tested for a lower magnetic state in r²SCAN, but not in the hybrids. \"HSE06, relaxed\" is no single point, but has each structure converged again in HSE06. At each charge DFT relaxed starting structures about the site. Where a first round of those gave a form of the wanted sort, with an even number of electrons, a learned potential proposed more. The lowest form of that sort was taken, which needn't be the lowest in the cell. Where hops were searched, it then settled, step by step, into any lower minimum that it reaches with its charge kept, either over less than 0.2 eV or, if that minimum is no hop away, by a way no higher than its lowest hop. The film wasn't annealed about it. At +1 it's the ion Cl⁻ at the chosen O's site, or within 2.5 Å of it. At −1, r²SCAN searched for a form that traps two further electrons on metals, of which one lies within 4.2 Å of that site or of the ion. Where there is none, or the level (+1/−1) lies over the conduction edge, it's a shallow donor as far as this search shows, and any such trap is at most metastable. Its starts had the ion at or beside its site, so that form and level are for an ion that has had no time to diffuse away. Parting into a neutral vacancy and a distant ion is often lower, and is estimated apart, where both were calculated. That adds the vacancy's formation energy to that of the added ion that is its cell's lowest in r²SCAN, with no interaction or barrier. Charge 0 wasn't searched, since all three traps of one electron that we tested gave it to the band in a larger cell. A hop moves the defect by over 1.5 Å, or changes which anions are bonded to each other. It keeps its charge all the way, and in r²SCAN has a barrier back of at least 0.15 eV. Ways on which the charge leaves for a band weren't aimed at, and don't count. A move of under 2.5 Å counts only if the ion both loses a metal and gains one. Changing places with an O was hardly searched. A hop may only cross the void that it's in, and leaving that can take several times as much, so the lowest doesn't show how mobile it is. Its hops were aimed at places between the film's atoms. Most leave its own site vacant, though an O may move in. Those by way of a second vacancy, which may be far lower, weren't searched. A hop's barrier is r²SCAN's highest saddle over the start, with no zero-point energy or correction for images. Where it has several, those within 0.1 eV of that one were tested too, and some lower ones, as where its prefactor is large. Its rate adds the waiting time over any of them that lengthens the wait by a quarter or more in some method. An untested one may still be the slowest. A rate is along that one way, and counts no time in any minimum but the start. A hop's end may fall further. A single hop may be undone, so these aren't the activation energies of diffusion. Climbing-image nudged elastic bands (NEBs) ran towards the likeliest neighbouring minima. A saddle was sought at each hump, and any that converged was relaxed down both sides, until saddles, or NEBs with no hump, joined the two ends, or a few rounds had run. The lowest hops found are given, with each sort of end in turn. Rates are from harmonic transition-state theory with quantum modes and no thermal expansion, times Skodje and Truhlar's tunnelling factor for a parabolic barrier. A prefactor is one saddle's rate divided by exp(−barrier/kT), so it includes the zero-point energy, which the barrier leaves out. Every method's rate has r²SCAN's prefactor, in which any other mode within 15 cm⁻¹ of zero counts as 15. The modes are the whole cell's, at the lower cutoff. Structures and charges are r²SCAN's. A way that was still unjoined after a few rounds of NEBs was dropped, unless those put it under every joined hop, in which case more were run. In, Ga and Zn count as bonded to O, F or N within 2.65, 2.35 and 2.5 Å, and to Cl within 0.35 more. Two anions are bonded within 2.1 Å, or 2.3 with Cl. A metal's count of O leaves out an added O₂. Its bond to O is broken or made if it passes that length by 0.15 Å on both sides.", "film's_making": "The film is modelled by 7 cubic, periodic and stoichiometric cells of 174 atoms, with no surface and no hydrogen of their own. A learned potential cooled each from a melt, at 10 K/ps from 1,900 to 700 K, at no pressure. 1 more of this film's cells was dropped for beginning to crystallise. r²SCAN relaxed the cells to zero pressure, though a cube keeps a shear stress of about 1 GPa, and aged them: it put a vacancy (neutral, and +2) or a proton at each O, or a hydride beside each metal atom, relaxed, undid that and relaxed again, and kept any form that was over 0.04 eV lower with no O–O or metal–metal bond. A wider search can still find lower ones. A sputtered or ALD film isn't made so, and its structure may differ.", "known_errors": "At 14 sites of seven such defects in two compositions, r²SCAN's search was repeated with about twice the starts and paths. Two, of F and Cl in an O's place, found lower starts and hadn't ended. Of the others' 14 lowest barriers, eight stayed within 0.05 eV, and six fell, by 3 to 23%, so a lower hop is often missed. Converged again in cells four times as large, in r²SCAN at the lower cutoff, 13 barriers moved by 0.06 eV (root mean square; 4% of their mean), and one of them by about 20%. Another, which moves 26 atoms, didn't converge there. At the same structures, 94 r²SCAN barriers, none of them O₂'s, differed in VASP by 0.05 eV (root mean square; 4% of their mean), and the oxide ion's by 9%. Against the RPA at the same structures, 131 barriers of F, Cl, N₂ and the oxide ion differed by 8% in r²SCAN, 4% in HSE06, 5% in DD-PBE0 and 14% in HISS (root mean squares, over their mean of 1.3 eV). These defects' prefactors weren't tested, and nor was the harmonic approximation.", "lab_check": "We know of no measured barrier or rate that is surely this defect's, so these values are unchecked.", "cell": {"atoms": "In48 Ga12 Zn12 O102", "side_Å": 13.23, "film's_density_g/cm³": 6.37}, "site": "cell 2, site 171 (In3Ga), an O that was chosen at random, apart from its cell's others", "charges": [{"charge": "+1", "start": {"it_is": "a chloride ion", "its_anions": [{"atom": "Cl", "its_metals_(and_how_many_O_each_has)": "In at 2.57 Å (5 O), In at 2.64 Å (4 O), In at 2.87 Å (5 O), In at 2.94 Å (5 O)", "Bader_charge_e": -0.67}]}, "search": "18 relaxations at neighbouring places, 13 NEBs and 14 saddles, some of which may be the same", "hops": [{"hop": "Cl moves to another place", "its_move_Å": 2.11, "its_metals": {"kept": "In", "lost": "In3", "gained": "InZn"}, "from_its_site_at_the_start_and_the_end_Å": [0.9, 3.0], "an_O_ends_within_1_Å_of_where_it_was": false, "saddles_on_the_way": 1, "film's_change": {"furthest_move": "Cl by 2.11 Å", "move_over_0.5_Å": "1 Cl, 4 O and 1 Zn", "bonds_broken": "1 Zn–O"}, "saddle": {"its_unstable_mode_moves_most": "Cl", "its_anions": [{"atom": "Cl", "its_metals_(and_how_many_O_each_has)": "In at 2.44 Å (4 O), In at 2.70 Å (5 O)", "Bader_charge_e": -0.66}], "atoms_within_3.5_Å_of_the_moving_Cl_xyz": "Cl 0.00 0.00 0.00; In -0.40 1.09 2.15; In -1.75 -1.73 1.11; O 2.48 -0.11 -1.17; O -0.80 -0.50 -2.65; O -2.27 0.21 1.93; Zn 1.53 -1.66 2.00; O 1.37 0.24 2.68; O -2.70 -1.25 -0.80; O -0.75 -2.99 -0.28; Ga -1.09 -2.20 -1.92; In 1.31 -0.12 -2.84; O 2.03 2.53 -0.15; In -2.46 0.62 -2.03; O -0.52 2.98 1.31", "imaginary_wavenumber_cm⁻¹": 69}, "end": {"it_is": "a chloride ion", "its_anions": [{"atom": "Cl", "its_metals_(and_how_many_O_each_has)": "Zn at 2.41 Å (3 O), In at 2.52 Å (4 O), In at 2.68 Å (5 O)", "Bader_charge_e": -0.62}]}, "end_over_the_start_eV": {"r²SCAN": 0.22, "HSE06": 0.11, "DD-PBE0": 0.1, "HISS": -0.05, "HSE06, relaxed": 0.1}, "barrier_eV": {"r²SCAN": 0.38, "HSE06": 0.37, "DD-PBE0": 0.37, "HISS": 0.37, "HSE06, relaxed": 0.38}, "barrier's_range_across_methods": {"eV": 0.01, "percent_of_their_mean": 4}, "zero-point_change_eV": -0.01, "rates": {"100 °C": {"prefactor_THz": 18.0, "log10_of_the_rate_per_second": {"r²SCAN": 8.1, "HSE06": 8.2, "DD-PBE0": 8.2, "HISS": 8.3, "HSE06, relaxed": 8.1}, "range_in_decades": 0.2}, "250 °C": {"prefactor_THz": 18.0, "log10_of_the_rate_per_second": {"r²SCAN": 9.6, "HSE06": 9.7, "DD-PBE0": 9.7, "HISS": 9.7, "HSE06, relaxed": 9.6}, "range_in_decades": 0.1}, "400 °C": {"prefactor_THz": 19.0, "log10_of_the_rate_per_second": {"r²SCAN": 10.4, "HSE06": 10.5, "DD-PBE0": 10.5, "HISS": 10.5, "HSE06, relaxed": 10.4}, "range_in_decades": 0.1}}}], "barriers_of_the_other_hops_that_were_found,_in_r²SCAN_at_the_lower_cutoff_eV": [1.48], "notes": ["r²SCAN's search also met a minimum 0.43 eV under the start, with the defect 5.4 Å away and 22 of the atoms moved by over 0.5 Å. That may be a gain of the film's own."]}], "note_on_the_runs": "A run of rough relaxations has up to four, with the time of all and the steps of the longest.", "run_times": ["rough r²SCAN relaxations of a search, in our DFT code, 5 runs (174 atoms): 641 to 1,772 s each on 4 vCPUs (AMD EPYC, Intel Xeon).", "rough r²SCAN bands, with their saddles and descents, in our DFT code, 13 runs (174 atoms): 761 to 8,014 s each on 4 vCPUs (AMD EPYC, AMD EPYC 9755, Intel Xeon).", "r²SCAN saddle search and single point, in our DFT code (174 atoms): 309 s on 8 vCPUs (AMD EPYC).", "single points in HSE06, DD-PBE0, HISS, with the search for lower states, in our DFT code, 2 runs (174 atoms): 41 s each on one H100.", "HSE06 saddle search and single point, in our DFT code (174 atoms): 38 s on one H100.", "r²SCAN relaxation and single point, in our DFT code (174 atoms): 288 s on 8 vCPUs (AMD EPYC 9755).", "HSE06 relaxation and single point, in our DFT code (174 atoms): 24 s on one H100.", "the whole cell's rough r²SCAN force constants, by finite differences, in our DFT code, 2 runs (174 atoms): 216 to 226 s each on one H100."]}